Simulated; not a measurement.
{"reaction": "SiH2I2 + SiH3 → SiH2I + SiH3I", "what": "Abstraction in the gas: SiH3 takes I from Si.", "about": "One reaction of two uncharged molecules in the gas. The first is a precursor for atomic layer or chemical vapour deposition, a fragment of one or the product of its earlier exchanges, and the other a co-reactant, etchant, by-product or radical that it may meet. Such reactions run where doses overlap, and are only analogues of those on a surface. The reaction was listed by rule, so the same pair may react faster in another way, and its molecules may never have been made. Each is taken as a monomer, though some, such as BH3 and many of Al's, dimerise. Formulas show which atoms are joined, and no multiple bonds.", "method": {"program": "PySCF 2.15.1, in Gaussian basis sets with density fitting. Elements beyond Kr have scalar-relativistic core potentials, and lighter ones no relativity.", "search": "The learned potential OrbMol-v2 searched each molecule's shapes, conformers and spins. It sought the path from random guesses with the bonds half made, and by drawing the free molecules together, and followed each saddle down on both sides. Isomers of one complex are taken to interconvert freely.", "structures": "The lowest few forms of each molecule and the lowest path's saddles were relaxed in ωB97X-D3(BJ), in def2-TZVP with def2-SVP on C and H. So were that path's intermediates, and the reactants' complex and the deepest one where the potential binds them by over 34 kJ/mol, in one whole spin. That functional also gave the harmonic vibrations (by finite differences), the dipoles, the Mayer bond orders and the Hirshfeld charges, whose free atoms are spherical, spin-restricted Hartree–Fock ones.", "energies": "Single points on those structures in def2-TZVPD, with no counterpoise correction. ωB97M-V is the main method, and each molecule has the spin that is lowest in it. Open shells are unrestricted, and so is a singlet saddle, pair's complex or molecule with a partly filled d shell, where ωB97X-D3(BJ) finds that lower. Those states were tested for stability only in that functional, from which the others start. The d⁰ molecules of Cr, Ru and Os were tested too, unless a doubt says otherwise, but are taken as open shells only where all four functionals prefer that by 8 kJ/mol or more, since exact exchange favours it. Other singlet molecules are restricted and untested. r²SCAN has no exact exchange, and usually puts barriers too low. Spin–orbit coupling is left out, but for the levels of free O, OH and halogen atoms, which are from separate first-order PBE0 runs in our DFT code.", "CCSD(T)": "On restricted Hartree–Fock orbitals with a frozen core, in def2-TZVPP, plus MP2's change on going to def2-QZVPP. It isn't extrapolated to a complete basis. Transition metals' outer s and p shells, and the d shells of Ga to Br and In to I, are correlated in these valence bases with no counterpoise correction, which overbinds their saddles and complexes (by up to 26 kJ/mol, or 39%, in a few tests in MP2).", "thermal_terms": "Ideal gases at 1 bar, of rigid rotors with unscaled harmonic vibrations, each in one conformer. The entropy of modes under about 100 cm⁻¹ is damped by Grimme's formula. All the methods share these terms.", "rates": "Transition-state theory from the free reactants over each saddle, with Eckart's tunnelling. That is in series with their meeting, as hard spheres 5 Å across, and with the products' parting, by detailed balance with such a meeting (or for a single product, with its falling apart at kT/h). They're forward rates, in the limit of high pressure, with any complex in a steady state. An error of 10 kJ/mol changes one eightfold at 300 °C. The shared entropies' error can be tenfold too, and isn't in the spread."}, "known_errors": ["Against measurements on small molecules, ωB97M-V missed three of our five marks. Its reaction enthalpies are off by 7 kJ/mol on average (8%) in 27 cases with no transition metal, which passed, and by 20 (24%) in 14 with one, which missed. Its 16 rates of abstraction are off threefold on average, which passed. Its 12 other rates are off twentyfold, and their changes between like cases by 106%, which missed. The worst are its only two of transition metals: Ti(NMe2)4 with NH3 is ten million times too slow, for no known reason, and Fe(CO)4 with H2, which changes spin, 20,000 times too fast. Its 20 activation energies are off by 7 kJ/mol (42%), which missed. In that order CCSD(T), which lacks that Ti case, is off by 6%, 16%, elevenfold, eightfold and 21%. Four more cases have no calculated rate. Nearly all the rates are of silanes and germanes, and none is of Mo, W, Ru, Rh or Ir, nor of an exchange between centres, a silylation, an addition to an oxo or a transfer of O.", "In 47 random cases with a rate, most of them small, a separate search from other random starts gave one over ten times higher in 1 (2%), by 300,000 times, and over ten times lower in 2.", "DFT refines only the potential's lowest saddle for a stage, unless that fails. "], "molecules": {"SiH2I2": {"spin": "singlet", "reacting_bonds": ["Si–I 2.41 Å, order 1.18"], "charges_e": ["Si +0.24"], "dipole_D": 0.84, "symmetry_number": 2}, "SiH3": {"spin": "doublet", "dipole_D": 0.01, "symmetry_number": 3}, "SiH2I": {"spin": "doublet", "dipole_D": 0.9, "symmetry_number": 1}, "SiH3I": {"spin": "singlet", "reacting_bonds": ["Si–I 2.42 Å, order 1.14"], "charges_e": ["Si +0.28"], "dipole_D": 1.18, "symmetry_number": 3}}, "reaction_enthalpy_at_298_K_kJ_mol": {"ωB97M-V": -8.4, "PW6B95-D3(BJ)": -10.0, "PBE0-D3(BJ)": -8.3, "r²SCAN-D4": -8.5, "CCSD(T)": -5.7, "range": "4.3 kJ/mol, 53% of their mean size", "signs": "agree"}, "of_which_zero_point_kJ_mol": 3.0, "reaction_entropy_at_298_K_J_mol_K": 10.7, "ωB97M-V_reaction_free_energy_at_1_bar_kJ_mol": {"100 °C": -12.6, "200 °C": -13.9, "300 °C": -15.2, "400 °C": -16.6}, "paths": [{"whole_spin": "doublet", "tries": 240, "path": "The lowest found. A lower one may exist.", "stages": [{"saddle_between": "the reactants' complex and the products' complex, by descents in DFT", "imaginary_mode_cm-1": "119i", "enthalpy_over_the_free_reactants_at_298_K_kJ_mol": {"ωB97M-V": 22.6, "PW6B95-D3(BJ)": 6.0, "PBE0-D3(BJ)": 5.6, "r²SCAN-D4": 12.4, "CCSD(T)": 29.7, "range": "24.1 kJ/mol, 158% of their mean size", "signs": "agree"}, "of_which_zero_point_kJ_mol": 8.3, "entropy_at_298_K_J_mol_K": -149.5, "parting": ["Si–I 2.84 Å, order 0.47"], "forming": ["Si–I 2.80 Å, order 0.55"], "other_bonds_between_the_two": ["Si–Si 2.49 Å, order 0.62"], "charge_on_the_first_reactants_atoms_e": -0.04, "spin_on_them": 0.77, "structure_Å": "I 0.00 0.00 0.00; Si 0.22 0.91 -2.27; H -1.00 1.70 -2.48; H 0.36 -0.27 -3.14; I 1.44 2.43 -4.34; Si 2.31 2.16 -1.69; H 2.97 0.90 -1.26; H 3.37 3.06 -2.18; H 1.60 2.87 -0.60"}]}], "rates": {"°C": [100, 200, 300, 400], "log10_rate_constant_cm3_per_molecule_and_s": {"ωB97M-V": [-17.4, -16.6, -16.0, -15.6], "PW6B95-D3(BJ)": [-15.1, -14.8, -14.5, -14.3], "PBE0-D3(BJ)": [-15.0, -14.7, -14.5, -14.3], "r²SCAN-D4": [-16.0, -15.5, -15.1, -14.8], "CCSD(T)": [-18.4, -17.4, -16.7, -16.2], "range": [3.4, 2.7, 2.2, 1.9]}, "ωB97M-V_log10_chance_per_collision": [-8.0, -7.3, -6.7, -6.4], "ωB97M-V_limited_at_300_°C_by": "a saddle", "ωB97M-V_tunnelling_factor_at_the_highest_saddle": [1.0, 1.0, 1.0, 1.0]}, "run_times": ["search over shapes, conformers and spins, with the learned potential OrbMol-v2, 4 runs (4 to 5 atoms): 11 to 15 s each on 4 vCPUs (AMD EPYC).", "ωB97X-D3(BJ) relaxations and vibrations, and single points in four functionals, in PySCF, 4 runs (4 to 5 atoms): 22 to 118 s each on 4 vCPUs (AMD EPYC, Intel Xeon).", "search for a reaction's path, with the learned potential OrbMol-v2, 2 runs (9 atoms): 213 to 277 s each on 16 vCPUs (AMD EPYC).", "ωB97X-D3(BJ) saddle search and vibrations, and single points in four functionals, in PySCF (9 atoms): 1,221 s on 8 vCPUs (AMD EPYC).", "CCSD(T) in a triple-zeta basis, and MP2 in that and a quadruple-zeta one, in PySCF (9 atoms): 3,322 s on 16 vCPUs (Intel Xeon).", "CCSD(T) in a triple-zeta basis, and MP2 in that and a quadruple-zeta one, in PySCF (5 atoms): 122 s on 8 vCPUs (AMD EPYC).", "CCSD(T) in a triple-zeta basis, and MP2 in that and a quadruple-zeta one, in PySCF, 3 runs (4 to 5 atoms): 16 to 97 s each on 4 vCPUs (AMD EPYC, Intel Xeon)."]}